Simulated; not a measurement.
{"material": "Pm-3m MgPd(100) on P4₃2₁2 Y₂Ge₂O₇(001)", "family": "metals on semiconductors and insulators", "design": {"substrate": "Y2Ge2O7", "film": "MgPd", "fit": 1}, "method": "One abrupt interface between two stoichiometric slabs in vacuum, at 0 K, with the film strained to the substrate. Indices are on the axes of each space group's standard setting. Each crystal was relaxed beforehand in r²SCAN+rVV10 in VASP. The learned potential PET-MAD ranked its faces and endings, and with D3 chose the arrangement, and but for magnetic metals and some other magnets set the film's thinning and inner displacements and each slab's far face, which DFT holds as they are. r²SCAN+rVV10 in our DFT code (PAW, 480 eV, dipole correction) relaxed up to 6 Å on each side of the interface, and the same atoms of each slab alone, for up to three pairs of endings. The values are those of the pair with the highest work of separation less the cost of its two cuts, which is the potential's less what the bare slabs gain in DFT. That pair's bare substrate is then looked up in a table, made once beforehand, of the slabs that this library's calculations relaxed for the same cut of that face. The lowest in the same cell and on the same k-mesh is taken, unless one on another mesh, or in a smaller cell that tiles this one, is clearly lower. Any with more paired anions is passed over. The table's slab is run as it stands, in this cell and on this k-mesh, and here it's 0.35 J/m² lower than the search's own. So the work of separation, the substrate's bare levels and the dipole are that slab's. The bare film is the search's own, and may not be its lowest. The field that carries the joined cell's band edges to the interface is still fitted with the search's own slab. Band edges are those of the unstrained bulk crystals in HSE06, plus any spin–orbit shift, lined up by the atoms' potentials in each slab's middle, and followed to the interface along any field there. The spin–orbit shifts of Y₂Ge₂O₇ are from r²SCAN in VASP.", "check_against_measurements": {"summary": "The barriers were compared with published measurements on 249 pairs, whatever face was measured and with a pair's two barriers related by its measured gap, and were 0.45 eV off for electrons and 0.53 for holes (root mean square), with the largest misses on wide gaps. Their differences between two substrates under one metal beat predicting none, though for electrons only narrowly without the gaps of over 5 eV, but those between two metals on one substrate didn't: they were 0.44 eV off against 0.38, though 70% of those measured at 0.2 eV or more had the right sign. The works were compared with those of 62 pairs, mostly from liquid drops on ceramics or glass and then raised by 28% (the median by which the solid metals' calculated surface energies exceed their liquids' measured surface tensions), and were 0.76 J/m² too high on average, most of all on nitrides, SiC and diamond, and their differences were worse than predicting none (1.04 against 0.54 J/m²). The dipole is unchecked. Where two metals' barriers were calculated to differ by 0.65 eV or more, the measured difference was typically a third of that, so a ranking of metals is the calculation's, and may not hold in real contacts. The 25 electron barriers that were calculated at 0.6 eV or less, with 1.5 eV or more for holes, were 0.5 eV too low on average. About a fifth of the library was added after this comparison: most of its magnets, ordered alloys and semimetals, every crystal of over 24 atoms, and those with Pr, Nd or a noble gas. Eleven electron barriers with those metals, seven of them Cr's, were then 0.77 eV off, or 0.43 without Cr on BN, which was 2.2 eV too low. Three more were stopped unfinished.", "properties": {"electron barrier": {"bar": "missed, with an error in a change of substrate of 0.63 eV, against a bar of 0.40 and 1.31 for predicting no change", "least_change_taken_as_resolved": "0.65 eV"}, "hole barrier": {"bar": "missed, with an error in a change of substrate of 0.80 eV, against a bar of 0.40 and 1.71 for predicting no change", "least_change_taken_as_resolved": "0.8 eV"}}, "failed": {"a barrier's change between two metals on one substrate": "an error of 0.44 eV, against a bar of 0.40 and 0.38 for predicting no change", "work of separation": "an error in a change of 1.04 J/m², against a bar of 0.45 and 0.54 for predicting no change"}}, "known_limit": "Against measurements of liquid metals on crystals with a gap, this method's works of separation did worse than predicting no change. They are those of ideal, clean faces, and can be many times the measured ones, above all on diamond, SiC and nitrides.", "warnings": ["Only those faces of Y₂Ge₂O₇ that have small cells were tried, so it may have one of lower energy.", "Nothing tests how far the two crystals would react in time, or whether this interface could be grown. Other faces, endings or oxygen contents can give very different values."], "caution": "Some of these results are doubtful; see the notes after them.", "substrate": {"formula": "Y2Ge2O7", "space_group": "P4_32_12", "lattice_lengths_A": [6.799, 6.799, 12.379], "face": "(001)", "cells_in_the_ending": 1, "outer_planes_before_relaxing": "O, O at 0.3 Å, YGeO at 0.9 Å, O at 2.5 Å (the cut goes through a plane of Y₂Ge₂O₂, and leaves it partly filled, with YGeO)", "on_the_relaxed_bare_face": "each element's outermost atom lies at a depth of 0.0 Å for O, 0.9 Å for Ge and 1.0 Å for Y", "hse06_gap_eV": 5.83, "r2scan_rvv10_gap_without_spin_orbit_coupling_eV": 4.65, "spin_orbit_coupling_included": true, "bare_ionisation_energy_eV": 8.81, "bare_electron_affinity_eV": 2.98}, "film": {"formula": "MgPd", "space_group": "Pm-3m", "lattice_lengths_A": [3.142, 3.142, 3.142], "face": "(100)", "cells_in_the_ending": 1, "outer_planes_before_relaxing": "Mg, Pd at 1.6 Å", "on_the_relaxed_bare_face": "each element's outermost atom lies at a depth of 0.0 Å for Mg and 1.6 Å for Pd", "note": "The lattice lengths are the unstrained crystal's, and the bare levels the strained film's.", "bare_work_function_eV": 3.55}, "fit": "5 cells of MgPd(100) on 1 of Y₂Ge₂O₇(001), with [02-1] along [100], in 46.2 Å² and 106 atoms; the film is strained by −3.2% and −3.2% in the plane and +5.5% along its normal", "values": {"electron_barrier_eV": null, "hole_barrier_eV": null, "work_of_separation_J_per_m2": null, "shortest_distance_across_A": 1.98, "interface_dipole_eV": null}, "standard_errors": {"electron_barrier_eV": null, "hole_barrier_eV": null, "interface_dipole_eV": null}, "definitions": {"electron_barrier_eV": "The substrate's conduction edge less the Fermi level.", "hole_barrier_eV": "The Fermi level less the substrate's valence edge.", "work_of_separation_J_per_m2": "The energy to part the interface into two relaxed slabs, with the film still strained.", "shortest_distance_across_A": "The shortest distance between an atom of the substrate and one of the film.", "interface_dipole_eV": "How far joining raises the film's levels against the substrate's, from where a common vacuum level puts them.", "standard_errors": "Rough allowances for tied endings, a field in a slab, charge in r²SCAN's bands or a semimetal's gap on the k-mesh. They aren't statistical, and leave out the method's own error."}, "search": ["Y₂Ge₂O₇ ends, before relaxing and in one cell of its face, in O, O at 0.3 Å, YGeO at 0.9 Å, O at 2.5 Å (the cut goes through a plane of Y₂Ge₂O₂, and leaves it partly filled, with YGeO)", "MgPd ends, before relaxing and in one cell of its face, in Mg, Pd at 1.6 Å"], "other_endings": null, "bonding": "shortest distance across 1.98 Å (Mg–O, the film's atom first); contacts within 1.17 times their covalent radii and 0.7 Å of both atoms' shortest: Mg–O 10.8 per nm² at 1.98–2.25 Å, Mg–Ge 2.2 per nm² at 2.76 Å", "structure": {"cell_A": [[6.799, 0.0, 0.0], [0.0, 6.799, 0.0], [0.0, 0.0, 46.08]], "symbols": "O O Y Ge O O O O Y Ge O O Ge Y O O O O O Y Ge O O Ge Y O O O O O Y Ge O O Ge Y O O O O O Y Ge O O Ge Y O O O O O Y Ge O O Ge Y O O O O Ge Y O O Pd Mg Pd Mg Pd Mg Pd Mg Pd Mg Pd Mg Pd Mg Pd Mg Pd Mg Pd Mg Pd Mg Pd Mg Pd Mg Pd Mg Pd Mg Pd Mg Pd Mg Pd Mg Pd Mg Pd Mg", "substrate_atoms": 66, "positions_from_the_learned_potential_A": [[3.52, 1.6, 6.97], [4.93, 4.33, 6.53], [4.16, 6.21, 7.24], [3.96, 3.22, 7.5], [2.84, 4.62, 8.02], [4.88, 2.67, 8.98], [4.72, 6.17, 9.31], [0.41, 4.55, 10.0], [2.5, 5.67, 10.2], [6.14, 5.89, 10.31], [0.57, 0.33, 10.09], [2.88, 3.58, 10.69], [4.1, 2.35, 10.53], [0.83, 2.49, 10.58], [2.96, 1.06, 10.98], [5.57, 2.26, 11.46], [5.39, 5.6, 11.9], [2.38, 5.55, 12.49], [1.1, 2.97, 12.81], [2.4, 0.85, 13.35], [2.36, 4.08, 13.41], [3.61, 2.87, 13.46], [0.21, 0.53, 13.5], [5.76, 6.12, 13.55], [5.8, 2.55, 13.61], [4.5, 0.43, 14.15], [5.83, 4.65, 14.48], [2.06, 4.74, 15.03], [2.15, 0.97, 15.58], [6.37, 2.3, 15.91], [4.24, 1.0, 16.45], [0.68, 1.04, 16.51], [6.27, 6.59, 16.56], [3.93, 3.19, 16.59], [2.72, 4.44, 16.64], [5.95, 4.4, 16.7], [3.83, 5.7, 17.24], [1.25, 4.37, 17.57], [1.34, 1.34, 18.12], [4.37, 1.25, 18.67], [5.7, 3.83, 19.0], [4.4, 5.95, 19.54], [4.44, 2.72, 19.6], [3.19, 3.93, 19.65], [6.59, 6.27, 19.68], [1.04, 0.68, 19.74], [1.0, 4.24, 19.8], [2.28, 6.38, 20.45], [0.98, 2.11, 20.75], [4.76, 2.11, 21.23], [4.67, 5.81, 21.76], [0.41, 4.46, 22.22], [2.6, 5.85, 22.64], [6.07, 5.69, 22.81], [0.51, 0.13, 22.99], [2.85, 3.65, 22.94], [4.09, 2.44, 22.81], [0.87, 2.32, 22.92], [3.09, 1.1, 23.46], [5.56, 2.4, 23.78], [5.13, 5.62, 24.32], [6.33, 0.89, 26.77], [5.09, 4.54, 26.07], [4.75, 0.99, 25.43], [3.92, 5.94, 26.6], [4.02, 3.02, 26.18], [0.47, 6.11, 39.55], [1.15, 1.35, 38.04], [0.47, 6.11, 36.35], [1.15, 1.35, 34.73], [0.48, 6.11, 33.09], [1.15, 1.36, 31.44], [0.54, 6.09, 29.82], [0.94, 1.29, 28.1], [1.83, 3.39, 39.55], [2.51, 5.42, 38.04], [1.83, 3.39, 36.35], [2.51, 5.42, 34.73], [1.83, 3.39, 33.1], [2.54, 5.42, 31.44], [1.84, 3.38, 29.69], [2.65, 5.49, 28.12], [4.55, 4.75, 39.55], [5.23, 6.78, 38.04], [4.55, 4.75, 36.35], [5.23, 6.78, 34.73], [4.56, 4.74, 33.1], [5.22, 6.79, 31.44], [4.59, 4.71, 29.85], [5.26, 6.74, 28.22], [5.91, 2.03, 39.55], [6.59, 4.07, 38.04], [5.91, 2.03, 36.35], [6.59, 4.07, 34.73], [5.91, 2.02, 33.11], [6.62, 4.07, 31.48], [5.86, 2.07, 29.87], [6.67, 4.11, 28.26], [3.19, 0.67, 39.55], [3.87, 2.71, 38.04], [3.19, 0.67, 36.35], [3.87, 2.71, 34.73], [3.19, 0.66, 33.09], [3.84, 2.7, 31.48], [3.16, 0.71, 29.74], [3.82, 2.71, 28.16]], "relaxed_positions_A": [[3.52, 1.6, 6.97], [4.93, 4.33, 6.53], [4.16, 6.21, 7.24], [3.96, 3.22, 7.5], [2.84, 4.62, 8.02], [4.88, 2.67, 8.98], [4.72, 6.17, 9.31], [0.41, 4.55, 10.0], [2.5, 5.67, 10.2], [6.14, 5.89, 10.31], [0.57, 0.33, 10.09], [2.88, 3.58, 10.69], [4.1, 2.35, 10.53], [0.83, 2.49, 10.58], [2.96, 1.06, 10.98], [5.57, 2.26, 11.46], [5.39, 5.6, 11.9], [2.38, 5.55, 12.49], [1.1, 2.97, 12.81], [2.4, 0.85, 13.35], [2.36, 4.08, 13.41], [3.61, 2.87, 13.46], [0.21, 0.53, 13.5], [5.76, 6.12, 13.55], [5.8, 2.55, 13.61], [4.5, 0.43, 14.15], [5.83, 4.65, 14.48], [2.06, 4.74, 15.03], [2.15, 0.97, 15.58], [6.37, 2.3, 15.91], [4.24, 1.0, 16.45], [0.68, 1.04, 16.51], [6.27, 6.59, 16.56], [3.93, 3.19, 16.59], [2.72, 4.44, 16.64], [5.95, 4.4, 16.7], [3.83, 5.7, 17.24], [1.25, 4.37, 17.57], [1.34, 1.34, 18.12], [4.37, 1.25, 18.67], [5.7, 3.83, 19.0], [4.4, 5.95, 19.54], [4.44, 2.72, 19.6], [3.19, 3.93, 19.65], [6.59, 6.27, 19.68], [1.04, 0.68, 19.74], [1.0, 4.24, 19.8], [2.29, 6.37, 20.4], [0.99, 2.12, 20.73], [4.75, 2.1, 21.21], [4.67, 5.81, 21.7], [0.39, 4.43, 22.18], [2.62, 5.86, 22.64], [6.07, 5.69, 22.77], [0.53, 0.12, 22.91], [2.85, 3.67, 22.9], [4.09, 2.44, 22.81], [0.87, 2.31, 22.93], [3.06, 1.12, 23.42], [5.56, 2.36, 23.76], [5.09, 5.63, 24.25], [6.3, 0.9, 26.75], [5.12, 4.52, 26.03], [4.71, 0.98, 25.44], [3.97, 5.91, 26.57], [4.02, 3.03, 26.11], [0.49, 6.12, 39.63], [1.17, 1.36, 38.12], [0.49, 6.12, 36.44], [1.17, 1.36, 34.82], [0.49, 6.12, 33.12], [1.16, 1.37, 31.47], [0.55, 6.12, 29.81], [0.96, 1.31, 28.03], [1.85, 3.4, 39.63], [2.53, 5.44, 38.12], [1.85, 3.4, 36.44], [2.53, 5.44, 34.82], [1.85, 3.4, 33.13], [2.55, 5.44, 31.47], [1.87, 3.39, 29.71], [2.65, 5.51, 28.07], [4.57, 4.76, 39.63], [5.25, 6.8, 38.12], [4.57, 4.76, 36.44], [5.25, 6.8, 34.82], [4.57, 4.76, 33.13], [5.24, 6.79, 31.45], [4.58, 4.71, 29.82], [5.29, 6.73, 28.2], [5.92, 2.04, 39.63], [6.61, 4.08, 38.12], [5.93, 2.04, 36.44], [6.61, 4.08, 34.82], [5.92, 2.03, 33.13], [6.63, 4.08, 31.5], [5.89, 2.07, 29.86], [6.68, 4.09, 28.27], [3.21, 0.68, 39.63], [3.89, 2.72, 38.12], [3.21, 0.68, 36.44], [3.89, 2.72, 34.82], [3.2, 0.67, 33.13], [3.86, 2.71, 31.5], [3.17, 0.72, 29.71], [3.83, 2.73, 28.11]], "largest_force_eV_per_A": 0.052}, "notes_on_the_results": {"warnings": ["Y₂Ge₂O₇'s bare levels, and so the dipole, are those of its partly filled plane, and may be far from a real surface's. So may the line-up, where the crystals hardly bond.", "The Fermi level has reached r²SCAN's own conduction band, whose carriers hold it back, so the barriers are less sure. The edges are read just behind the relaxed atoms.", "The joined cell has rearranged, moving an atom of O in Y₂Ge₂O₇ by 2.5 Å, and another search could end elsewhere.", "The crystals have begun to react or mix, and the values include that. These atoms have lost at least half of their shortest bonds to their own crystal, and are bonded to the other: 1 O of Y₂Ge₂O₇ (from Ge to Mg).", "Alone, the slab of Y₂Ge₂O₇ has rearranged, moving an atom of O by 2.5 Å. Its bare levels are that slab's, and the work is measured against it.", "The method joins the film to the table's slab again only where under 0.5 J/m² of work is left, so this joined cell is the search's own, and may not be the lowest. A lower one would have a higher work, and could have another line-up and dipole.", "The comparison with measurements had each search's own bare slabs and joined cell, so it doesn't test a work that is found this way."], "why_null": "Values of electron_barrier_eV, hole_barrier_eV, work_of_separation_J_per_m2, interface_dipole_eV and other_endings that aren't known to be sound are left out."}, "run_times": ["structure search with the learned potential PET-MAD and D3 (106 atoms): 299 s on 16 vCPUs (AMD EPYC).", "r²SCAN+rVV10 potentials and edges of a bulk crystal in our DFT code (44 atoms): 14 s on 16 vCPUs (AMD EPYC).", "HSE06 band edges of a bulk crystal in our DFT code (44 atoms): 17 s on 60 vCPUs (AMD EPYC).", "r²SCAN+rVV10 relaxation of a slab in our DFT code, 5 runs (40 to 106 atoms): 89 to 983 s each on 16 vCPUs (Intel Xeon).", "r²SCAN+rVV10 single point of a slab in our DFT code, 5 runs (40 to 106 atoms): 93 to 500 s each on 16 vCPUs (Intel Xeon).", "r²SCAN+rVV10 single point of the table's slab in our DFT code (66 atoms): 147 s on 16 vCPUs (Intel Xeon).", "HSE06 band edges of Y₂Ge₂O₇, at listed points and over the zone, in our DFT code (44 atoms): 32 s on 16 vCPUs (AMD EPYC)."]}